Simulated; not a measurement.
{"reaction": "In(CH3)2F + HF → In(CH3)F2 + CH4", "what": "Protolysis in the gas: the F of HF takes the place of CH3 on In, and that leaves with its H.", "about": "One reaction of two uncharged molecules in the gas. The first is a precursor for atomic layer or chemical vapour deposition, a fragment of one or the product of its earlier exchanges, and the other a co-reactant, etchant, by-product or radical that it may meet. Such reactions run where doses overlap, and are only analogues of those on a surface. The reaction was listed by rule, so the same pair may react faster in another way, and its molecules may never have been made. Each is taken as a monomer, though some, such as BH3 and many of Al's, dimerise. Formulas show which atoms are joined, and no multiple bonds.", "method": {"program": "PySCF 2.15.1, in Gaussian basis sets with density fitting. Elements beyond Kr have scalar-relativistic core potentials, and lighter ones no relativity.", "search": "The learned potential OrbMol-v2 searched each molecule's shapes, conformers and spins. It sought the path from random guesses with the bonds half made, and by drawing the free molecules together, and followed each saddle down on both sides. Isomers of one complex are taken to interconvert freely.", "structures": "The lowest few forms of each molecule and the lowest path's saddles were relaxed in ωB97X-D3(BJ), in def2-TZVP with def2-SVP on C and H. So were that path's intermediates, and the reactants' complex and the deepest one where the potential binds them by over 34 kJ/mol, in one whole spin. That functional also gave the harmonic vibrations (by finite differences), the dipoles, the Mayer bond orders and the Hirshfeld charges, whose free atoms are spherical, spin-restricted Hartree–Fock ones.", "energies": "Single points on those structures in def2-TZVPD, with no counterpoise correction. ωB97M-V is the main method, and each molecule has the spin that is lowest in it. Open shells are unrestricted, and so is a singlet saddle, pair's complex or molecule with a partly filled d shell, where ωB97X-D3(BJ) finds that lower. Those states were tested for stability only in that functional, from which the others start. The d⁰ molecules of Cr, Ru and Os were tested too, unless a doubt says otherwise, but are taken as open shells only where all four functionals prefer that by 8 kJ/mol or more, since exact exchange favours it. Other singlet molecules are restricted and untested. r²SCAN has no exact exchange, and usually puts barriers too low. Spin–orbit coupling is left out, but for the levels of free O, OH and halogen atoms, which are from separate first-order PBE0 runs in our DFT code.", "CCSD(T)": "On restricted Hartree–Fock orbitals with a frozen core, in def2-TZVPP, plus MP2's change on going to def2-QZVPP. It isn't extrapolated to a complete basis. Transition metals' outer s and p shells, and the d shells of Ga to Br and In to I, are correlated in these valence bases with no counterpoise correction, which overbinds their saddles and complexes (by up to 26 kJ/mol, or 39%, in a few tests in MP2).", "thermal_terms": "Ideal gases at 1 bar, of rigid rotors with unscaled harmonic vibrations, each in one conformer. The entropy of modes under about 100 cm⁻¹ is damped by Grimme's formula. All the methods share these terms.", "rates": "Transition-state theory from the free reactants over each saddle, with Eckart's tunnelling. That is in series with their meeting, as hard spheres 5 Å across, and with the products' parting, by detailed balance with such a meeting (or for a single product, with its falling apart at kT/h). They're forward rates, in the limit of high pressure, with any complex in a steady state. An error of 10 kJ/mol changes one eightfold at 300 °C. The shared entropies' error can be tenfold too, and isn't in the spread."}, "known_errors": ["Against measurements on small molecules, ωB97M-V missed three of our five marks. Its reaction enthalpies are off by 7 kJ/mol on average (8%) in 27 cases with no transition metal, which passed, and by 20 (24%) in 14 with one, which missed. Its 16 rates of abstraction are off threefold on average, which passed. Its 12 other rates are off twentyfold, and their changes between like cases by 106%, which missed. The worst are its only two of transition metals: Ti(NMe2)4 with NH3 is ten million times too slow, for no known reason, and Fe(CO)4 with H2, which changes spin, 20,000 times too fast. Its 20 activation energies are off by 7 kJ/mol (42%), which missed. In that order CCSD(T), which lacks that Ti case, is off by 6%, 16%, elevenfold, eightfold and 21%. Four more cases have no calculated rate. Nearly all the rates are of silanes and germanes, and none is of Mo, W, Ru, Rh or Ir, nor of an exchange between centres, a silylation, an addition to an oxo or a transfer of O.", "In 47 random cases with a rate, most of them small, a separate search from other random starts gave one over ten times higher in 1 (2%), by 300,000 times, and over ten times lower in 2.", "DFT refines only the potential's lowest saddle for a stage, unless that fails. "], "molecules": {"In(CH3)2F": {"spin": "singlet", "reacting_bonds": ["In–C 2.12 Å, order 1.06"], "charges_e": ["In +0.68"], "dipole_D": 3.74, "symmetry_number": 2}, "HF": {"spin": "singlet", "reacting_bonds": ["H–F 0.93 Å, order 0.97"], "dipole_D": 1.9, "symmetry_number": 1}, "In(CH3)F2": {"spin": "singlet", "reacting_bonds": ["In–F 1.95 Å, order 0.84"], "charges_e": ["In +0.81"], "dipole_D": 4.62, "symmetry_number": 2}, "CH4": {"spin": "singlet", "reacting_bonds": ["H–C 1.10 Å, order 1.00"], "dipole_D": 0.0, "symmetry_number": 12}}, "reaction_enthalpy_at_298_K_kJ_mol": {"ωB97M-V": -78.6, "PW6B95-D3(BJ)": -81.9, "PBE0-D3(BJ)": -74.1, "r²SCAN-D4": -86.6, "CCSD(T)": -73.6, "range": "13.0 kJ/mol, 16% of their mean size", "signs": "agree"}, "of_which_zero_point_kJ_mol": 4.8, "reaction_entropy_at_298_K_J_mol_K": -5.7, "ωB97M-V_reaction_free_energy_at_1_bar_kJ_mol": {"100 °C": -76.7, "200 °C": -76.2, "300 °C": -75.5, "400 °C": -74.7}, "paths": [{"whole_spin": "singlet", "tries": 192, "path": "The lowest found. A lower one may exist.", "stages": [{"saddle_between": "the reactants' complex and the products' complex, by descents in DFT", "imaginary_mode_cm-1": "1062i", "enthalpy_over_the_free_reactants_at_298_K_kJ_mol": {"ωB97M-V": 28.1, "PW6B95-D3(BJ)": 30.8, "PBE0-D3(BJ)": 24.0, "r²SCAN-D4": 10.0, "CCSD(T)": 34.1, "range": "24.1 kJ/mol, 95% of their mean size", "signs": "agree"}, "of_which_zero_point_kJ_mol": -1.7, "entropy_at_298_K_J_mol_K": -135.3, "parting": ["In–C 2.31 Å, order 0.63", "H–F 1.15 Å, order 0.46"], "forming": ["In–F 2.21 Å, order 0.36", "H–C 1.44 Å, order 0.43"], "charge_on_the_first_reactants_atoms_e": 0.15, "structure_Å": "In 0.00 0.00 0.00; C -1.15 -0.45 1.72; H -0.51 -0.36 2.60; H -1.99 0.25 1.80; H -1.53 -1.48 1.66; C 0.85 -1.52 -1.51; H 0.41 -2.49 -1.22; H 1.84 -1.74 -1.96; H 0.28 -1.08 -2.34; F -0.23 1.60 -1.10; F 2.19 -0.20 0.24; H 1.75 -0.86 -0.59"}], "lowest_complexes_found": [{"what": "the reactants' complex", "enthalpy_over_the_free_reactants_at_298_K_kJ_mol": {"ωB97M-V": -68.8, "PW6B95-D3(BJ)": -65.5, "PBE0-D3(BJ)": -69.3, "r²SCAN-D4": -79.3, "range": "13.8 kJ/mol, 20% of their mean size", "signs": "agree"}, "entropy_at_298_K_J_mol_K": -134.6, "parting": ["In–C 2.11 Å, order 1.08", "H–F 1.04 Å, order 0.68"], "forming": ["In–F 2.36 Å, order 0.27", "H–C 3.46 Å, order 0.00"], "other_bonds_between_the_two": ["F–H 1.32 Å, order 0.30"], "charge_on_the_first_reactants_atoms_e": 0.08}]}], "rates": {"°C": [100, 200, 300, 400], "log10_rate_constant_cm3_per_molecule_and_s": {"ωB97M-V": [-17.1, -16.2, -15.6, -15.1], "PW6B95-D3(BJ)": [-17.4, -16.5, -15.8, -15.3], "PBE0-D3(BJ)": [-16.5, -15.7, -15.2, -14.8], "r²SCAN-D4": [-14.6, -14.2, -13.9, -13.7], "CCSD(T)": [-17.9, -16.9, -16.1, -15.6], "range": [3.3, 2.7, 2.2, 1.9]}, "ωB97M-V_log10_chance_per_collision": [-7.8, -7.0, -6.4, -6.0], "ωB97M-V_limited_at_300_°C_by": "a saddle", "ωB97M-V_tunnelling_factor_at_the_highest_saddle": [2.1, 1.6, 1.4, 1.3]}, "run_times": ["search over shapes, conformers and spins, with the learned potential OrbMol-v2, 4 runs (2 to 10 atoms): 9 to 21 s each on 4 vCPUs (AMD EPYC, Intel Xeon).", "ωB97X-D3(BJ) relaxations and vibrations, and single points in four functionals, in PySCF, 4 runs (2 to 10 atoms): 10 to 242 s each on 4 vCPUs (AMD EPYC, Intel Xeon).", "search for a reaction's path, with the learned potential OrbMol-v2, 2 runs (12 atoms): 235 to 288 s each on 16 vCPUs (AMD EPYC, Intel Xeon).", "ωB97X-D3(BJ) saddle search and vibrations, and single points in four functionals, in PySCF (12 atoms): 790 s on 8 vCPUs (AMD EPYC).", "ωB97X-D3(BJ) relaxation of a complex, its vibrations, and single points in four functionals, in PySCF (12 atoms): 482 s on 8 vCPUs (AMD EPYC).", "CCSD(T) in a triple-zeta basis, and MP2 in that and a quadruple-zeta one, in PySCF (12 atoms): 987 s on 16 vCPUs (AMD EPYC).", "CCSD(T) in a triple-zeta basis, and MP2 in that and a quadruple-zeta one, in PySCF, 2 runs (7 to 10 atoms): 152 to 203 s each on 8 vCPUs (AMD EPYC).", "CCSD(T) in a triple-zeta basis, and MP2 in that and a quadruple-zeta one, in PySCF, 2 runs (2 to 5 atoms): 4 to 7 s each on 4 vCPUs (AMD EPYC)."]}